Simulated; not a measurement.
{"series": "Adsorption of water and the alcohols, ROH, on amorphous Al₂O₃ with 7.2 OH per nm², beyond DFT", "what_changes": "the group R", "about": "These values are gathered from the members' own records, and the series may have further members that aren't given here. A pair of members is compared in the methods that have both. The methods disagree on it if two put it in opposite orders, each by more than any stated margin, and it's otherwise too close to tell if one is within that margin. Signs are counted likewise. A percentage is null where the mean size is within the margin. Agreement between methods doesn't show that they're right.", "quantities": [{"quantity": "adsorption energy, in eV", "methods_and_checks": ["Plane-wave PAW DFT, with one adsorbate in a periodic slab's cell. A learned potential proposed the poses, r²SCAN+rVV10 relaxed the best, and the other functionals took its lowest structure, which they relaxed again on metals and left as it was elsewhere, so another form may be lower in them. Each value is for the lowest structure found in which the adsorbate stays whole, counted from the clean slab and the free adsorbate, and is negative for binding. A member that reacted in every start, or in effect in its lowest structure, is missing. Reactions weren't searched for and no barrier was calculated, so a member with no remark on a lower product may be only metastable too. Members can also differ in their cell, as each one's coverage shows, and unlike surfaces in their slab's thickness and in how fully they're ended. The methods beyond DFT are single points on r²SCAN+rVV10's structures. The RPA takes the whole slab and PBEsol's orbitals, and rSE adds renormalised single excitations. A CCSD(T)-corrected value is RPA+rSE's on the slab, or failing that r²SCAN+rVV10's, plus CCSD(T)'s difference from it on a capped cluster."], "members": [{"member": "H2O", "note": "0.9 per nm²; O bonded to the surface's Al at 2.18 Å, hydrogen-bonded, reaching below the outermost atoms; counted from a metastable form of the clean slab; in r²SCAN+rVV10 its class is unchecked against measurements; in RPA+rSE its class is unchecked against measurements", "RPA+rSE": -0.92, "RPA": -0.69, "r²SCAN+rVV10": -0.96, "rev-vdW-DF2": -0.81, "RPBE-D3": -0.72, "HSE06-D3": -0.82, "ωB97M-V": -0.94}, {"member": "MeOH", "note": "0.9 per nm²; O bonded to the surface's Al at 1.98 Å; counted from a metastable form of the clean slab; in r²SCAN+rVV10 its class is unchecked against measurements; in RPA+rSE its class is unchecked against measurements", "RPA+rSE": -1.09, "RPA": -0.96, "r²SCAN+rVV10": -1.1, "rev-vdW-DF2": -0.98, "RPBE-D3": -0.9, "HSE06-D3": -1.01, "ωB97M-V": -1.1}, {"member": "EtOH", "note": "0.9 per nm²; O bonded to the surface's Al at 1.97 Å; counted from a metastable form of the clean slab; in r²SCAN+rVV10 its class is unchecked against measurements; in RPA+rSE its class is unchecked against measurements", "RPA+rSE": -1.13, "RPA": -0.97, "r²SCAN+rVV10": -1.16, "rev-vdW-DF2": -1.03, "RPBE-D3": -0.97, "HSE06-D3": -1.08, "ωB97M-V": -1.18}], "agreement": {"margin": 0.05, "all methods": {"on_each_member's_sign": {"agree": 3, "disagree": 0}, "on_each_pair's_order": {"agree": 2, "disagree": 0, "too_close_to_tell": 1}}, "RPA against RPA+rSE": {"on_each_member's_sign": {"agree": 3, "disagree": 0}, "on_each_pair's_order": {"agree": 2, "disagree": 0, "too_close_to_tell": 1}, "mean_difference": 0.173, "mean_absolute_difference_as_percent_of_the_mean_size": 16.6, "mean_absolute_difference_in_changes_between_members_as_percent_of_their_mean_size": 47.6}, "r²SCAN+rVV10 against RPA+rSE": {"on_each_member's_sign": {"agree": 3, "disagree": 0}, "on_each_pair's_order": {"agree": 2, "disagree": 0, "too_close_to_tell": 1}, "mean_difference": -0.0267, "mean_absolute_difference_as_percent_of_the_mean_size": 2.5, "mean_absolute_difference_in_changes_between_members_as_percent_of_their_mean_size": 14.3}, "rev-vdW-DF2 against RPA+rSE": {"on_each_member's_sign": {"agree": 3, "disagree": 0}, "on_each_pair's_order": {"agree": 2, "disagree": 0, "too_close_to_tell": 1}, "mean_difference": 0.107, "mean_absolute_difference_as_percent_of_the_mean_size": 10.2, "mean_absolute_difference_in_changes_between_members_as_percent_of_their_mean_size": 4.8}, "RPBE-D3 against RPA+rSE": {"on_each_member's_sign": {"agree": 3, "disagree": 0}, "on_each_pair's_order": {"agree": 2, "disagree": 0, "too_close_to_tell": 1}, "mean_difference": 0.183, "mean_absolute_difference_as_percent_of_the_mean_size": 17.5, "mean_absolute_difference_in_changes_between_members_as_percent_of_their_mean_size": 19.0}, "HSE06-D3 against RPA+rSE": {"on_each_member's_sign": {"agree": 3, "disagree": 0}, "on_each_pair's_order": {"agree": 2, "disagree": 0, "too_close_to_tell": 1}, "mean_difference": 0.0767, "mean_absolute_difference_as_percent_of_the_mean_size": 7.3, "mean_absolute_difference_in_changes_between_members_as_percent_of_their_mean_size": 23.8}, "ωB97M-V against RPA+rSE": {"on_each_member's_sign": {"agree": 3, "disagree": 0}, "on_each_pair's_order": {"agree": 2, "disagree": 0, "too_close_to_tell": 1}, "mean_difference": -0.0267, "mean_absolute_difference_as_percent_of_the_mean_size": 2.5, "mean_absolute_difference_in_changes_between_members_as_percent_of_their_mean_size": 19.0}}}]}